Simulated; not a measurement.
{"formula": "Bi2RuO6", "space_group": "C2/m", "property": "magnetic ordering temperature, exchange couplings and magnons", "method": {"name": "r²SCAN linear response, with a classical Monte Carlo", "program": "The DFT code and UppASD 6.0.2"}, "notes": ["The spins are turned slightly, with all the electrons free to relax, and the energy is mapped on E = −Σ J e·e over pairs of unit vectors, so a positive J favours parallel spins.", "The Curie–Weiss temperature is much rougher than an ordering temperature, and can have the wrong sign where couplings compete.", "A coupling's neighbours are the number of such pairs that an atom of its first site has, on average.", "With the same couplings, quantum spins S would have mean-field and Curie–Weiss temperatures (S + 1)/S times as large as these classical ones.", "The values leave out spin–orbit coupling.", "The remaining notes are on the crystal's structure and ground state.", "The ground state's band edges weren't searched for again with spin–orbit coupling, so its gap with that may be too wide. The ground state's two gaps alone don't show whether spin–orbit coupling has inverted the bands.", "The magnetic orders were compared without spin–orbit coupling, which is strong on Ru, and can change which is lowest.", "r²SCAN can choose the wrong magnetic order, or give one to a crystal that really has none."], "caution": "Some of these results are doubtful; see the notes after them.", "structure": {"cell": {"a": 15.846, "b": 3.809, "c": 8.064, "beta": 102}, "sites": [["Bi", "4i", 0.1629, 0, 0.0712], ["Bi", "4i", 0.177, 0, 0.6068], ["Ru", "4i", 0.4977, 0, 0.2951], ["O", "4i", 0.0045, 0, 0.7016], ["O", "4i", 0.2312, 0, 0.3635], ["O", "4i", 0.2549, 0, 0.8826], ["O", "4i", 0.3887, 0, 0.1693], ["O", "4i", 0.4258, 0, 0.8363], ["O", "4i", 0.4222, 0, 0.4894]], "relaxed_in": "r²SCAN", "starting_structure": "a guess, made by putting other elements into another crystal's structure, and relaxing or resizing it with learned potentials"}, "values": {"neel_temperature_K": null, "mean_field_temperature_K": 538, "curie_weiss_temperature_K": -385, "model_keeps_the_order": true, "magnon_bandwidth_meV": 268, "fastest_magnon_speed_km_per_s": 150, "mean_spins_with_what_they_induce_μB": {"Ru": 1.16}, "chief_couplings": [{"pair": "Ru–Ru", "distance_Å": 3.29, "neighbours": 1, "spins": "opposed", "J_meV": 2.9}, {"pair": "Ru–Ru", "distance_Å": 3.81, "neighbours": 2, "spins": "opposed", "J_meV": -60.1}, {"pair": "Ru–Ru", "distance_Å": 4.77, "neighbours": 1, "spins": "parallel", "J_meV": 2.7}, {"pair": "Ru–Ru", "distance_Å": 5.03, "neighbours": 2, "spins": "parallel", "J_meV": 2.4}, {"pair": "Ru–Ru", "distance_Å": 7.62, "neighbours": 2, "spins": "parallel", "J_meV": 6.4}, {"pair": "Ru–Ru", "distance_Å": 8.51, "neighbours": 2, "spins": "half opposed", "J_meV": -0.07}]}, "ground_state": {"method": "r²SCAN", "program": "dft", "energy_above_hull_meV_per_atom": 0, "magnetic_order": "antiferromagnetic"}, "notes_on_the_results": {"notes": ["In this calculation it is an insulator, with a gap of 0.42 eV. That is judged on a k-mesh, between whose points so narrow a gap may close.", "All of one atom's couplings add up to: Ru +139 meV. In such a sum each counts as positive where it favours this order. The model fades them out between 7 and 14 Å, and each sum is of the faded ones, though the chief couplings are given whole. In the model, parallel spins lie 119 meV per spin above this order, with the structure held.", "In the model this order is stable against every small turn, so no spiral, canting or other order lies lower.", "In a classical Monte Carlo (UppASD) it orders at 86 K, against 538 K in mean field. Its couplings of over a twentieth of the strongest join the spins only into chains. The Monte Carlo's figure then rests on what little holds the order together, and on the shape of the sample that was simulated, so it isn't given as a value. Whether and where the real crystal orders would also depend on quantum fluctuations and on the anisotropy, which is left out.", "The magnons are from linear spin-wave theory without anisotropy. The long waves' speed in the slowest direction couldn't be settled.", "The response is on a k-mesh of 72 points, with a smearing of 0.05 eV.", "The remaining notes are on the crystal's structure and ground state.", "Without a U, the gap in r²SCAN of a compound with moments on an open d shell can be several times too narrow."]}, "run_times": {"this_property": ["r²SCAN single point (36 atoms, 36 k-points, spin-polarised, light settings): 38 s on 16 vCPUs (AMD EPYC).", "r²SCAN single point with exchange couplings (36 atoms, 72 k-points, spin-polarised): 5.1 min on 16 vCPUs (Intel Xeon).", "UppASD, classical Heisenberg Monte Carlo temperature scan with the model's ground state and spin waves (4 spins and 208 couplings per cell, supercells of some thousands of spins): 2.5 min on 2 vCPUs (AMD EPYC).", "Together these used 97 vCPU-minutes."]}}